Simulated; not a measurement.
{"property": "ideal tensile strength", "host": "Al3Sc", "host_structure": "L1₂", "load": "tension along [1 0 0]", "hydrostatic_pressure_GPa": 8, "series": ["The ideal strength of L1₂ Al3Sc in tension along [1 0 0], by pressure"], "definition": "The crystal is stretched along [1 0 0], which is z, with its atoms and the other five stresses relaxed. The x axis is along [0 1 0]. The pressure, which is negative in tension, is applied first and kept. Strains are from that state, and stresses are beyond it. The ideal strength is the first peak of the true stress against the engineering strain, along a path that keeps the cell's periodicity and the symmetry that the load leaves. It is an upper bound for a crystal with no defects, and real ones usually fail far below it.", "method": "r²SCAN, PBEsol and RPBE each relaxed the crystal and followed its own path, in VASP 6.6.1 (a patched build), in a cell of 4 atoms with 2,662 k-points and Methfessel–Paxton smearing of 0.2 eV. All values are from plane waves to 600 eV and the PAW datasets Al and Sc_sv_GW. Stresses were corrected for the basis's Pulay stress. An optimiser of ours relaxed whatever the load's symmetry leaves free, until what was left should change the stress by about 1% or 0.02 GPa, though a point, even the peak, can be some 6% high where the crystal is about to give way. The highest point was then nudged, within that symmetry, and relaxed again more tightly. A fall of under 2% or 0.12 GPa isn't counted as a peak. The peak is the highest calculated point, so its strain can be off by half a step, and its stress can be about 2% low. The runs had no spin, and at the highest stress a start from parallel moments found no lower state. r²SCAN's path was tested near its highest stress, and further back if it was unstable there. The test took the phonons by finite displacements (Phonopy), at the 8 wavevectors of a supercell of 32 atoms with 108 k-points, and long waves in every direction from the elastic constants under that stress. It misses instabilities at other wavevectors, and any that has healed by that strain. Wavevectors are in the conventional cell's reciprocal vectors. A long wave's stiffness isn't given where a phonon at Γ is imaginary. There is no spin–orbit coupling, zero-point motion or temperature.", "known_errors": "Values of this sort haven't been checked against measurements. In a sample of cases, a finer k-mesh with less smearing moved most peaks by under 1%, but several metals' by up to 7%. Where a curve pauses, the mesh can also decide whether that pause counts as the first peak, and so change the value severalfold. Single points in a second code, our DFT code, on the same structures gave most peak stresses within 2%, and all over 1 GPa within 6%. A metal's first slope is less certain than its peak. ", "peak_stress_GPa": {"r2SCAN": 26.9, "PBEsol": 26.3, "RPBE": 23.9}, "agreement": "The methods span 3 GPa, or 12% of their mean size.", "strain_at_the_peak_percent": {"r2SCAN": 30.0, "PBEsol": 47.5, "RPBE": 47.5}, "how_the_path_ends": {"r2SCAN, PBEsol and RPBE": "The stress passes through a smooth peak."}, "earlier_instability": "In r²SCAN the path becomes unstable at about 15.6% strain and 21.6 GPa, which is 81% of its highest stress, by a soft phonon at q = (0.5, 0.5, 0.5). Beyond that the crystal would leave this path. It may fail there, or turn into a less symmetric form that carries more, which wasn't followed.", "unstrained_crystal": {"space_group": "Pm-3m (221)", "conventional_cell_to_which_the_indices_refer": {"r2SCAN": {"a_ang": 3.984}, "PBEsol": {"a_ang": 3.973}, "RPBE": {"a_ang": 4.025}}, "structure_r2SCAN": {"cell_ang": [[0.0, 0.0, 3.984], [3.984, 0.0, 0.0], [0.0, 3.984, 0.0]], "atoms_ang": ["Al 1.992 1.992 0.000", "Al 0.000 1.992 1.992", "Al 1.992 0.000 1.992", "Sc 0.000 0.000 0.000"]}}, "path_r2SCAN": {"columns": ["strain_percent", "stress_GPa", "enthalpy_meV_per_atom", "volume_change_percent", "strain_along_x_percent", "strain_along_y_percent", "the_Al–Al_bond_that_stretches_most_ang"], "rows": ["0.0 | 0.01 | 0.0 | 0.0 | 0.0 | 0.0 | 2.817", "1.0 | 2.29 | 1.1 | 0.6 | -0.2 | -0.2 | 2.829", "2.5 | 5.57 | 6.9 | 1.6 | -0.4 | -0.4 | 2.847", "5.0 | 10.5 | 26.6 | 3.2 | -0.8 | -0.8 | 2.877", "7.5 | 14.7 | 57.2 | 4.9 | -1.2 | -1.2 | 2.908", "10.0 | 18.0 | 96.6 | 6.5 | -1.6 | -1.6 | 2.94", "12.5 | 20.1 | 142.2 | 8.1 | -2.0 | -2.0 | 2.973", "15.0 | 21.3 | 191.2 | 9.4 | -2.5 | -2.5 | 3.004", "17.5 | 22.5 | 242.6 | 11.0 | -2.8 | -2.8 | 3.038", "20.0 | 23.9 | 296.4 | 12.7 | -3.1 | -3.1 | 3.073", "22.5 | 25.1 | 353.2 | 14.6 | -3.3 | -3.3 | 3.109", "25.0 | 26.0 | 412.1 | 16.3 | -3.5 | -3.5 | 3.146", "27.5 | 26.6 | 472.4 | 17.9 | -3.8 | -3.8 | 3.181", "30.0 | 26.9 | 533.4 | 19.5 | -4.1 | -4.1 | 3.218", "32.5 | 26.7 | 594.1 | 21.0 | -4.4 | -4.4 | 3.255", "35.0 | 26.5 | 653.9 | 22.4 | -4.8 | -4.8 | 3.291", "37.5 | 26.4 | 713.0 | 24.0 | -5.0 | -5.0 | 3.329", "40.0 | 26.4 | 771.8 | 25.9 | -5.2 | -5.2 | 3.369", "42.5 | 26.4 | 830.2 | 27.7 | -5.4 | -5.4 | 3.408", "45.0 | 26.4 | 888.6 | 29.6 | -5.5 | -5.5 | 3.448", "47.5 | 26.3 | 946.7 | 31.6 | -5.5 | -5.5 | 3.489"]}, "tests_of_stability_r2SCAN": {"columns": ["strain_percent", "lowest_phonon", "stiffness_of_the_softest_long_wave_GPa"], "rows": ["15.0 | 1.45 THz at q = (0.5, 0.5, 0.5) | 0.3", "17.5 | 2.50i THz at q = (0.5, 0.5, 0.5) | 7.2", "20.0 | 3.72i THz at q = (0.5, 0.5, 0.5) | –", "22.5 | 4.44i THz at q = (0.5, 0.5, 0.5) | –", "25.0 | 5.03i THz at q = (0.5, 0.5, 0.5) | –"]}, "path_PBEsol_strain_percent_and_stress_GPa": "0.0 0.01; 1.0 2.19; 2.5 5.34; 5.0 10.1; 7.5 14.0; 10.0 17.2; 12.5 19.0; 15.0 20.3; 17.5 21.4; 20.0 22.7; 22.5 23.9; 25.0 24.8; 27.5 25.3; 30.0 25.5; 32.5 25.4; 35.0 25.4; 37.5 25.6; 40.0 25.8; 42.5 26.0; 45.0 26.2; 47.5 26.3; 50.0 26.2; 52.5 26.1; 55.0 25.9; 57.5 25.6", "path_RPBE_strain_percent_and_stress_GPa": "0.0 0.0; 1.0 2.04; 2.5 4.96; 5.0 9.31; 7.5 12.9; 10.0 15.6; 12.5 17.1; 15.0 18.3; 17.5 19.4; 20.0 20.7; 22.5 21.8; 25.0 22.7; 27.5 23.2; 30.0 23.4; 32.5 23.4; 35.0 23.3; 37.5 23.4; 40.0 23.6; 42.5 23.8; 45.0 23.9; 47.5 23.9; 50.0 23.8; 52.5 23.6; 55.0 23.4", "at_the_highest_stress_r2SCAN": {"space_group": "P4/mmm (123)", "stresses_xx_yy_zz_yz_xz_xy_GPa_tension_positive": [0.0, 0.0, 26.9, 0.0, 0.0, 0.0], "bonds_in_the_cell_with_their_lengths_unstrained_and_here_ang": ["8 Al–Al: 2.82 to 3.22", "8 Al–Sc: 2.82 to 3.22", "4 Al–Sc: 2.82 to 2.70", "4 Al–Al: 2.82 to 2.70"], "structure": {"cell_ang": [[0.0, 0.0, 5.18], [3.82, 0.0, 0.0], [0.0, 3.82, 0.0]], "atoms_ang": ["Al 1.910 1.910 0.000", "Al 0.000 1.910 2.590", "Al 1.910 0.000 2.590", "Sc 0.000 0.000 0.000"]}}, "run_times": ["r²SCAN relaxation of the crystal, in VASP, 2 runs (4 atoms): 139 to 341 s each on 16 vCPUs (AMD EPYC).", "r²SCAN relaxations along the path, in VASP (4 atoms): 1,284 s on 16 vCPUs (Intel Xeon).", "r²SCAN single point at the peak, and a trial of moments, in VASP (4 atoms): 257 s on 16 vCPUs (AMD EPYC).", "r²SCAN phonons and stiffness of the unstrained crystal, in VASP (32 atoms): 1,133 s on 32 vCPUs (AMD EPYC).", "r²SCAN phonons and stiffness of the strained crystal, in VASP, 5 runs (32 atoms): 1,593 to 2,004 s each on 32 vCPUs (AMD EPYC, Intel Xeon).", "PBEsol relaxation of the crystal, in VASP (4 atoms): 44 s on 16 vCPUs (Intel Xeon).", "PBEsol relaxations along the path, in VASP (4 atoms): 516 s on 16 vCPUs (Intel Xeon).", "RPBE relaxation of the crystal, in VASP (4 atoms): 50 s on 16 vCPUs (AMD EPYC).", "RPBE relaxations along the path, in VASP (4 atoms): 519 s on 16 vCPUs (Intel Xeon)."]}